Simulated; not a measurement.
{"material": "P2₁/m HfSe₃(001) on P2₁/c LaTaO₄(001)", "family": "junctions of semiconductors and insulators", "design": {"substrate": "LaTaO4", "film": "HfSe3", "fit": 1}, "method": "One abrupt interface between two stoichiometric slabs in vacuum, at 0 K, with the film strained to the substrate. Indices are on the axes of each space group's standard setting. Each crystal was relaxed beforehand in r²SCAN+rVV10 in VASP. The learned potential PET-MAD ranked its faces and endings, and with D3 chose the arrangement, and but for magnetic metals and some other magnets set the film's thinning and inner displacements and each slab's far face, which DFT holds as they are. r²SCAN+rVV10 in our DFT code (PAW, 480 eV, dipole correction) relaxed up to 6 Å on each side of the interface, and the same atoms of each slab alone, for up to three pairs of endings. The values are those of the pair with the highest work of separation less the cost of its two cuts, which is the potential's less what the bare slabs gain in DFT. Band edges are those of the unstrained bulk crystals in HSE06, plus any spin–orbit shift from r²SCAN in VASP, lined up by the atoms' potentials in each slab's middle, and followed to the interface along any field there.", "check_against_measurements": {"summary": "The valence offsets were compared with published measurements on 103 pairs, whatever face was measured, and the conduction offsets on 40, many of them derived from measured gaps. They were 0.91 and 0.93 eV off (root mean square). Half of the valence offsets were within 0.38 eV, but 19 missed by over 1 eV, and the worst by 3.9 eV. Sorted afterwards, those with a face that is said to be made neutral by a partly filled plane, or with a warning of a field, did no better than predicting no change, and those with a gap of over 6 eV were about 1.2 eV off. The work and the dipole are unchecked. About a fifth of the library was added after this comparison: most of its magnets, ordered alloys and semimetals, every crystal of over 24 atoms, and those with Pr, Nd or a noble gas.", "properties": {"valence offset": {"bar": "missed, with a mean error in a change of 0.92 eV, against a bar of 0.35 and 1.76 for predicting no change", "least_change_taken_as_resolved": "0.95 eV"}, "conduction offset": {"bar": "missed, with a mean error in a change of 0.70 eV, against a bar of 0.35 and 1.42 for predicting no change", "least_change_taken_as_resolved": "0.95 eV"}}}, "warnings": ["Nothing tests how far the two crystals would react in time, or whether this interface could be grown. Other faces, endings or oxygen contents can give very different values."], "substrate": {"formula": "LaTaO4", "space_group": "P2_1/c", "lattice_lengths_A": [7.617, 5.561, 7.799], "face": "(001)", "cells_in_the_ending": 1, "outer_planes_before_relaxing": "O, La at 0.3 Å, O₂ at 0.8 Å, TaO at 1.2 Å", "on_the_relaxed_bare_face": "each element's outermost atom lies at a depth of 0.0 Å for O, 0.4 Å for La and 1.3 Å for Ta", "hse06_gap_eV": 5.0, "r2scan_rvv10_gap_without_spin_orbit_coupling_eV": 3.98, "spin_orbit_coupling_included": true, "bare_ionisation_energy_eV": 6.77, "bare_electron_affinity_eV": 1.78}, "film": {"formula": "HfSe3", "space_group": "P2_1/m", "lattice_lengths_A": [5.377, 3.723, 9.495], "face": "(001)", "cells_in_the_ending": 1, "outer_planes_before_relaxing": "Se₂, Hf at 1.6 Å, Se at 2.6 Å", "on_the_relaxed_bare_face": "each element's outermost atom lies at a depth of 0.0 Å for Se and 1.6 Å for Hf", "note": "The lattice lengths are the unstrained crystal's, and the bare levels the strained film's.", "hse06_gap_eV": 0.83, "r2scan_rvv10_gap_without_spin_orbit_coupling_eV": 0.45, "spin_orbit_coupling_included": true, "bare_ionisation_energy_eV": 5.7, "bare_electron_affinity_eV": 4.87}, "fit": "2 cells of HfSe₃(001) on 1 of LaTaO₄(001), with [100] along [010], in 42.4 Å² and 108 atoms; the film is strained by +3.4% and +2.3% in the plane and −0.9% along its normal", "values": {"valence_offset_eV": 1.07, "conduction_offset_eV": -3.1, "work_of_separation_J_per_m2": 0.37, "shortest_distance_across_A": 3.29, "interface_dipole_eV": -0.0, "alignment": "straddling (type I), with the lower conduction edge in HfSe₃ and the higher valence edge in HfSe₃"}, "standard_errors": {}, "definitions": {"valence_offset_eV": "The film's valence edge less the substrate's.", "conduction_offset_eV": "The film's conduction edge less the substrate's.", "work_of_separation_J_per_m2": "The energy to part the interface into two relaxed slabs, with the film still strained.", "shortest_distance_across_A": "The shortest distance between an atom of the substrate and one of the film.", "interface_dipole_eV": "How far joining raises the film's levels against the substrate's, from where a common vacuum level puts them."}, "search": ["the learned potential PET-MAD, with D3's dispersion, relaxed 32 placings, and has a work of separation of 0.48 J/m² for this one", "LaTaO₄ ends, before relaxing and in one cell of its face, in O, La at 0.3 Å, O₂ at 0.8 Å, TaO at 1.2 Å", "HfSe₃ ends, before relaxing and in one cell of its face, in Se₂, Hf at 1.6 Å, Se at 2.6 Å"], "other_endings": [], "bonding": "shortest distance across 3.29 Å (Se–La, the film's atom first); contacts within 1.17 times their covalent radii and 0.7 Å of both atoms' shortest: Se–La 4.7 per nm² at 3.29–3.67 Å", "structure": {"cell_A": [[5.561, 0.0, 0.0], [0.0, 7.617, 0.0], [0.0, 0.0, 60.48]], "symbols": "O La O O Ta O O Ta O O La O O La O O Ta O O Ta O O La O O La O O Ta O O Ta O O La O O La O O Ta O O Ta O O La O O La O O Ta O O Ta O O La O Se Se Hf Se Se Hf Se Se Se Se Hf Se Se Hf Se Se Se Se Hf Se Se Hf Se Se Se Se Hf Se Se Hf Se Se Se Se Hf Se Se Hf Se Se Se Se Hf Se Se Hf Se Se", "substrate_atoms": 60, "positions_from_the_learned_potential_A": [[4.67, 6.21, 7.5], [1.23, 5.05, 7.88], [2.66, 2.76, 8.06], [0.16, 3.07, 8.36], [1.4, 1.6, 8.8], [2.25, 7.52, 8.44], [5.14, 0.77, 9.31], [4.12, 6.75, 9.18], [2.81, 5.23, 9.57], [5.52, 5.52, 9.82], [4.09, 3.27, 10.06], [1.99, 1.87, 10.54], [3.74, 7.11, 11.32], [1.54, 5.93, 11.62], [0.05, 3.44, 11.91], [2.68, 3.9, 12.17], [1.48, 2.32, 12.49], [0.51, 0.64, 12.5], [3.25, 1.58, 13.11], [4.26, 7.52, 13.18], [5.47, 5.93, 13.43], [2.84, 6.33, 13.66], [4.29, 3.96, 13.98], [0.92, 2.68, 14.31], [4.64, 0.3, 15.11], [1.27, 6.64, 15.45], [2.73, 4.27, 15.76], [0.09, 4.67, 16.0], [1.3, 3.08, 16.24], [2.31, 1.4, 16.31], [5.09, 2.35, 16.93], [4.08, 0.68, 17.0], [2.87, 6.71, 17.25], [5.51, 7.1, 17.49], [4.05, 4.73, 17.8], [1.86, 3.46, 18.14], [3.7, 1.07, 18.93], [1.51, 7.41, 19.27], [0.06, 5.04, 19.58], [2.69, 5.44, 19.82], [1.48, 3.85, 20.06], [0.47, 2.18, 20.13], [3.3, 3.12, 20.73], [4.26, 1.43, 20.77], [5.45, 7.47, 21.05], [2.82, 0.32, 21.33], [4.32, 5.43, 21.64], [0.95, 4.24, 21.91], [4.75, 1.86, 22.72], [1.32, 0.49, 23.22], [2.73, 5.84, 23.38], [0.05, 6.15, 23.65], [1.35, 4.62, 24.04], [2.36, 2.98, 23.94], [5.05, 3.86, 24.77], [4.18, 2.15, 24.48], [2.96, 0.66, 24.88], [5.46, 1.01, 25.18], [4.04, 6.3, 25.39], [1.9, 5.17, 25.7], [0.86, 1.36, 52.97], [3.21, 1.38, 52.98], [2.04, 7.08, 51.38], [4.83, 7.08, 50.43], [2.04, 1.37, 49.44], [4.82, 1.37, 48.5], [3.64, 7.16, 46.9], [0.42, 7.0, 46.88], [2.14, 1.43, 43.65], [4.49, 1.3, 43.64], [3.31, 7.08, 42.04], [0.54, 7.08, 41.1], [3.31, 1.37, 40.1], [0.53, 1.37, 39.17], [4.91, 7.16, 37.57], [1.69, 7.0, 37.54], [3.42, 1.43, 34.32], [0.2, 1.3, 34.31], [4.59, 7.08, 32.71], [1.8, 7.08, 31.75], [4.58, 1.38, 30.77], [1.78, 1.41, 29.84], [0.64, 7.1, 28.25], [3.01, 7.09, 28.33], [0.86, 5.17, 52.97], [3.21, 5.19, 52.98], [2.04, 3.27, 51.38], [4.83, 3.27, 50.43], [2.04, 5.18, 49.44], [4.82, 5.18, 48.5], [3.64, 3.35, 46.9], [0.42, 3.19, 46.88], [2.14, 5.24, 43.65], [4.49, 5.11, 43.64], [3.31, 3.27, 42.04], [0.54, 3.27, 41.1], [3.31, 5.18, 40.1], [0.53, 5.18, 39.17], [4.91, 3.35, 37.57], [1.69, 3.19, 37.54], [3.42, 5.24, 34.32], [0.2, 5.11, 34.31], [4.59, 3.27, 32.71], [1.81, 3.28, 31.77], [4.59, 5.17, 30.76], [1.8, 5.15, 29.83], [0.61, 3.3, 28.22], [2.96, 3.24, 28.16]], "relaxed_positions_A": [[4.67, 6.21, 7.5], [1.23, 5.05, 7.88], [2.66, 2.76, 8.06], [0.16, 3.07, 8.36], [1.4, 1.6, 8.8], [2.25, 7.52, 8.44], [5.14, 0.77, 9.31], [4.12, 6.75, 9.18], [2.81, 5.23, 9.57], [5.52, 5.52, 9.82], [4.09, 3.27, 10.06], [1.99, 1.87, 10.54], [3.74, 7.11, 11.32], [1.54, 5.93, 11.62], [0.05, 3.44, 11.91], [2.68, 3.9, 12.17], [1.48, 2.32, 12.49], [0.51, 0.64, 12.5], [3.25, 1.58, 13.11], [4.26, 7.52, 13.18], [5.47, 5.93, 13.43], [2.84, 6.33, 13.66], [4.29, 3.96, 13.98], [0.92, 2.68, 14.31], [4.64, 0.3, 15.11], [1.27, 6.64, 15.45], [2.73, 4.27, 15.76], [0.09, 4.67, 16.0], [1.3, 3.08, 16.24], [2.31, 1.4, 16.31], [5.09, 2.35, 16.93], [4.08, 0.68, 17.0], [2.87, 6.71, 17.25], [5.51, 7.1, 17.49], [4.05, 4.73, 17.8], [1.86, 3.46, 18.14], [3.7, 1.07, 18.93], [1.51, 7.41, 19.27], [0.06, 5.04, 19.58], [2.69, 5.44, 19.82], [1.48, 3.85, 20.06], [0.47, 2.18, 20.13], [3.3, 3.12, 20.74], [4.26, 1.43, 20.76], [5.45, 7.47, 21.07], [2.82, 0.32, 21.34], [4.32, 5.44, 21.62], [0.95, 4.24, 21.93], [4.76, 1.88, 22.73], [1.31, 0.5, 23.19], [2.72, 5.86, 23.39], [0.05, 6.15, 23.66], [1.35, 4.63, 24.04], [2.36, 2.98, 23.93], [5.05, 3.87, 24.79], [4.17, 2.16, 24.46], [2.93, 0.69, 24.91], [5.44, 1.01, 25.19], [4.02, 6.33, 25.35], [1.91, 5.14, 25.73], [0.79, 1.36, 53.0], [3.14, 1.38, 53.0], [1.96, 7.08, 51.4], [4.75, 7.08, 50.45], [1.96, 1.37, 49.46], [4.74, 1.37, 48.52], [3.57, 7.16, 46.92], [0.35, 7.0, 46.9], [2.07, 1.43, 43.67], [4.41, 1.3, 43.66], [3.24, 7.08, 42.06], [0.46, 7.08, 41.12], [3.24, 1.37, 40.13], [0.46, 1.37, 39.19], [4.84, 7.16, 37.59], [1.62, 7.0, 37.57], [3.34, 1.43, 34.34], [0.13, 1.3, 34.33], [4.51, 7.08, 32.73], [1.72, 7.08, 31.79], [4.51, 1.37, 30.8], [1.71, 1.4, 29.86], [0.57, 7.07, 28.25], [2.92, 7.1, 28.35], [0.79, 5.16, 53.0], [3.14, 5.18, 53.0], [1.96, 3.27, 51.4], [4.75, 3.27, 50.45], [1.96, 5.17, 49.46], [4.74, 5.18, 48.52], [3.57, 3.35, 46.92], [0.35, 3.19, 46.9], [2.07, 5.24, 43.67], [4.41, 5.11, 43.66], [3.24, 3.27, 42.06], [0.46, 3.27, 41.12], [3.24, 5.17, 40.13], [0.46, 5.18, 39.19], [4.84, 3.35, 37.59], [1.62, 3.19, 37.57], [3.34, 5.24, 34.34], [0.13, 5.11, 34.33], [4.51, 3.27, 32.73], [1.73, 3.28, 31.8], [4.51, 5.17, 30.79], [1.72, 5.15, 29.85], [0.55, 3.27, 28.24], [2.9, 3.26, 28.23]], "largest_force_eV_per_A": 0.072}, "run_times": ["structure search with the learned potential PET-MAD and D3 (108 atoms): 185 s on 16 vCPUs (AMD EPYC).", "r²SCAN+rVV10 potentials and edges of a bulk crystal in our DFT code, 2 runs (8 to 24 atoms): 6 to 8 s each on 16 vCPUs (AMD EPYC).", "HSE06 band edges of a bulk crystal in our DFT code (24 atoms): 14 s on 60 vCPUs (AMD EPYC).", "HSE06 band edges of a bulk crystal in our DFT code (8 atoms): 15 s on 16 vCPUs (AMD EPYC).", "r²SCAN+rVV10 relaxation of a slab in our DFT code, 3 runs (48 to 108 atoms): 59 to 578 s each on 16 vCPUs (Intel Xeon).", "r²SCAN+rVV10 single point of a slab in our DFT code, 3 runs (48 to 108 atoms): 34 to 412 s each on 16 vCPUs (Intel Xeon)."]}